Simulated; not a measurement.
{"series": "Pairs of an interstitial H with a defect on a site of Hf in polar Hf0.5Zr0.5O2 with its cations ordered, at the charge +1", "what_changes": "the partner", "about": "These values are gathered from the members' own records, and the series may have further members that aren't given here. A pair of members is compared in the methods that have both. The methods disagree on it if two put it in opposite orders, each by more than any stated margin, and it's otherwise too close to tell if one is within that margin. Signs are counted likewise. A percentage is null where the mean size is within the margin. Agreement between methods doesn't show that they're right.", "quantities": [{"quantity": "the relaxation volume with the Fermi level tied to the conduction band's edge, in Å³", "methods_and_checks": ["Plane-wave PAW DFT, from supercells' stresses, with each method on its own lattice. Against measurements, and as a share of their mean size, HSE06 missed the volumes of 12 dopants in Si, Ge, GaAs and diamond by 20% on average, the pressure shifts of 16 levels in Si, Ge, GaAs and InP by 19%, and the traceless dipoles of 6 defects in Si and diamond by 26%, with every clear sign right. Most of those levels' shifts are largely the band's own. No other host was checked, and so no oxide or nitride."], "members": [{"member": "Sc on a site of Hf", "HSE06": 4.0, "DD-r²SCAN": 4.3, "r²SCAN": 4.1}, {"member": "Si on a site of Hf", "HSE06": 0.7, "DD-r²SCAN": 0.5, "r²SCAN": 0.9}, {"member": "Ti on a site of Hf", "HSE06": -1.5, "DD-r²SCAN": -1.5, "r²SCAN": -1.2}, {"member": "W on a site of Hf", "HSE06": 0.9, "DD-r²SCAN": 1.4, "r²SCAN": 1.5}, {"member": "Y on a site of Hf", "HSE06": 10.8, "DD-r²SCAN": 11.2, "r²SCAN": 11.2}], "agreement": {"margin": 0.7, "all methods": {"on_each_member's_sign": {"agree": 4, "disagree": 0, "too_close_to_tell": 1}, "on_each_pair's_order": {"agree": 9, "disagree": 0, "too_close_to_tell": 1}}, "DD-r²SCAN against HSE06": {"on_each_member's_sign": {"agree": 4, "disagree": 0, "too_close_to_tell": 1}, "on_each_pair's_order": {"agree": 9, "disagree": 0, "too_close_to_tell": 1}, "mean_difference": 0.2, "mean_absolute_difference_as_percent_of_the_mean_size": 7.8, "mean_absolute_difference_in_changes_between_members_as_percent_of_their_mean_size": 6.5}, "r²SCAN against HSE06": {"on_each_member's_sign": {"agree": 4, "disagree": 0, "too_close_to_tell": 1}, "on_each_pair's_order": {"agree": 9, "disagree": 0, "too_close_to_tell": 1}, "mean_difference": 0.32, "mean_absolute_difference_as_percent_of_the_mean_size": 8.9, "mean_absolute_difference_in_changes_between_members_as_percent_of_their_mean_size": 4.3}}}]}